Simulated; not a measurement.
{"series": "Wet etching by H₃O⁺ (hydrolysis), with 3 further water molecules: Ge–GeH₃, with H or GeH₃ on the centre", "what_changes": "the number of GeH₃ groups on the centre", "about": "These values are gathered from the members' own records, and the series may have further members that aren't given here. A pair of members is compared in the methods that have both. The methods disagree on it if two put it in opposite orders, each by more than any stated margin, and it's otherwise too close to tell if one is within that margin. Signs are counted likewise. A percentage is null where the mean size is within the margin. Agreement between methods doesn't show that they're right.", "quantities": [{"quantity": "the free-energy barrier at 25 °C, in kJ/mol, as the largest rise from the separate reactants, their complex or an intermediate", "methods_and_checks": ["Each cluster is a free molecule, whose name gives the bond that breaks after a dash, or as atoms 1 and 2 of its SMILES, and one step's rate isn't a film's etch rate. The functionals' values are def2-TZVPD single points by PySCF 2.15.1, in SMD water unless another continuum is named, on B3LYP-D4's structures, which a learned potential proposed, and with B3LYP-D4's vibrations. Any CCSD(T) is Psi4 1.11's DLPNO, with MP2's correction to the basis limit and ωB97M-V's solvation. The separate reactants are the cluster alone, and the etchant with its waters, each at 1 mol/L but for water, which is pure. Every method's barrier is along the path whose top is the lowest found by ωB97M-V, though it may start from a minimum beside that path, and every method's highest free energy is on that same path, which needn't be the lowest by the other methods. These calculations missed their check against measurements. ωB97M-V's barriers are 13 kJ/mol (17%) off on average for molecules in water, and order 49 of 53 clearly different pairs rightly, but its differences are about as far off as the measured ones are large. Against films' etch rates it's 27 kJ/mol (30%) off for Si, Ge and their compounds, and 44 (54%) too low for metals' oxides. It orders only 24 of 35 clear pairs of films rightly, and wrongly makes nitride faster than silica in dilute HF, and Ge slower than Si in H₂O₂.", "Water's own path also runs in such a bath, so a barrier above water's doesn't mean that this etchant slows the step."], "members": [{"member": "GeH₃–GeH₃", "note": "Direct.", "ωB97M-V": 192.7, "PBE0-D3(BJ)": 187.9, "r²SCAN-D4": 179.4, "LC-ωPBE-D3(BJ)": 201.4, "ωB97M-V in C-PCM": 200.8}, {"member": "GeH₂(GeH₃)–GeH₃", "note": "Direct.", "ωB97M-V": 192.7, "PBE0-D3(BJ)": 190.1, "r²SCAN-D4": 181.7, "LC-ωPBE-D3(BJ)": 201.2, "ωB97M-V in C-PCM": 205.5}, {"member": "GeH(GeH₃)₂–GeH₃", "note": "Dissociative.", "ωB97M-V": 193.0, "PBE0-D3(BJ)": 187.3, "r²SCAN-D4": 182.2, "LC-ωPBE-D3(BJ)": 197.1, "ωB97M-V in C-PCM": 210.7}, {"member": "Ge(GeH₃)₃–GeH₃", "note": "Direct.", "ωB97M-V": 193.5, "PBE0-D3(BJ)": 188.9, "r²SCAN-D4": 183.9, "LC-ωPBE-D3(BJ)": 195.8, "ωB97M-V in C-PCM": 225.8}], "agreement": {"margin": 4.0, "all methods": {"on_each_member's_sign": {"agree": 4, "disagree": 0}, "on_each_pair's_order": {"agree": 0, "disagree": 4, "too_close_to_tell": 2}}, "PBE0-D3(BJ) against ωB97M-V": {"on_each_member's_sign": {"agree": 4, "disagree": 0}, "on_each_pair's_order": {"agree": 0, "disagree": 0, "too_close_to_tell": 6}, "mean_difference": -4.42, "mean_absolute_difference_as_percent_of_the_mean_size": 2.3, "mean_absolute_difference_in_changes_between_members_as_percent_of_their_mean_size": null}, "r²SCAN-D4 against ωB97M-V": {"on_each_member's_sign": {"agree": 4, "disagree": 0}, "on_each_pair's_order": {"agree": 0, "disagree": 0, "too_close_to_tell": 6}, "mean_difference": -11.2, "mean_absolute_difference_as_percent_of_the_mean_size": 5.8, "mean_absolute_difference_in_changes_between_members_as_percent_of_their_mean_size": null}, "LC-ωPBE-D3(BJ) against ωB97M-V": {"on_each_member's_sign": {"agree": 4, "disagree": 0}, "on_each_pair's_order": {"agree": 0, "disagree": 0, "too_close_to_tell": 6}, "mean_difference": 5.9, "mean_absolute_difference_as_percent_of_the_mean_size": 3.1, "mean_absolute_difference_in_changes_between_members_as_percent_of_their_mean_size": null}, "ωB97M-V in C-PCM against ωB97M-V": {"on_each_member's_sign": {"agree": 4, "disagree": 0}, "on_each_pair's_order": {"agree": 0, "disagree": 0, "too_close_to_tell": 6}, "mean_difference": 17.7, "mean_absolute_difference_as_percent_of_the_mean_size": 9.2, "mean_absolute_difference_in_changes_between_members_as_percent_of_their_mean_size": null}}}, {"quantity": "the path's highest free energy above the separate reactants at 25 °C, in kJ/mol", "methods_and_checks": ["Each cluster is a free molecule, whose name gives the bond that breaks after a dash, or as atoms 1 and 2 of its SMILES, and one step's rate isn't a film's etch rate. The functionals' values are def2-TZVPD single points by PySCF 2.15.1, in SMD water unless another continuum is named, on B3LYP-D4's structures, which a learned potential proposed, and with B3LYP-D4's vibrations. Any CCSD(T) is Psi4 1.11's DLPNO, with MP2's correction to the basis limit and ωB97M-V's solvation. The separate reactants are the cluster alone, and the etchant with its waters, each at 1 mol/L but for water, which is pure. Every method's barrier is along the path whose top is the lowest found by ωB97M-V, though it may start from a minimum beside that path, and every method's highest free energy is on that same path, which needn't be the lowest by the other methods. These calculations missed their check against measurements. ωB97M-V's barriers are 13 kJ/mol (17%) off on average for molecules in water, and order 49 of 53 clearly different pairs rightly, but its differences are about as far off as the measured ones are large. Against films' etch rates it's 27 kJ/mol (30%) off for Si, Ge and their compounds, and 44 (54%) too low for metals' oxides. It orders only 24 of 35 clear pairs of films rightly, and wrongly makes nitride faster than silica in dilute HF, and Ge slower than Si in H₂O₂.", "Water's own path also runs in such a bath, so a barrier above water's doesn't mean that this etchant slows the step."], "members": [{"member": "GeH₃–GeH₃", "ωB97M-V": 192.7, "PBE0-D3(BJ)": 187.9, "r²SCAN-D4": 179.4, "LC-ωPBE-D3(BJ)": 201.4, "ωB97M-V in C-PCM": 200.8}, {"member": "GeH₂(GeH₃)–GeH₃", "ωB97M-V": 192.7, "PBE0-D3(BJ)": 190.1, "r²SCAN-D4": 181.7, "LC-ωPBE-D3(BJ)": 201.2, "ωB97M-V in C-PCM": 205.5}, {"member": "GeH(GeH₃)₂–GeH₃", "ωB97M-V": 193.0, "PBE0-D3(BJ)": 187.3, "r²SCAN-D4": 182.2, "LC-ωPBE-D3(BJ)": 197.1, "ωB97M-V in C-PCM": 210.7}, {"member": "Ge(GeH₃)₃–GeH₃", "ωB97M-V": 193.5, "PBE0-D3(BJ)": 188.9, "r²SCAN-D4": 183.9, "LC-ωPBE-D3(BJ)": 195.8, "ωB97M-V in C-PCM": 225.8}], "agreement": {"margin": 4.0, "all methods": {"on_each_member's_sign": {"agree": 4, "disagree": 0}, "on_each_pair's_order": {"agree": 0, "disagree": 4, "too_close_to_tell": 2}}, "PBE0-D3(BJ) against ωB97M-V": {"on_each_member's_sign": {"agree": 4, "disagree": 0}, "on_each_pair's_order": {"agree": 0, "disagree": 0, "too_close_to_tell": 6}, "mean_difference": -4.42, "mean_absolute_difference_as_percent_of_the_mean_size": 2.3, "mean_absolute_difference_in_changes_between_members_as_percent_of_their_mean_size": null}, "r²SCAN-D4 against ωB97M-V": {"on_each_member's_sign": {"agree": 4, "disagree": 0}, "on_each_pair's_order": {"agree": 0, "disagree": 0, "too_close_to_tell": 6}, "mean_difference": -11.2, "mean_absolute_difference_as_percent_of_the_mean_size": 5.8, "mean_absolute_difference_in_changes_between_members_as_percent_of_their_mean_size": null}, "LC-ωPBE-D3(BJ) against ωB97M-V": {"on_each_member's_sign": {"agree": 4, "disagree": 0}, "on_each_pair's_order": {"agree": 0, "disagree": 0, "too_close_to_tell": 6}, "mean_difference": 5.9, "mean_absolute_difference_as_percent_of_the_mean_size": 3.1, "mean_absolute_difference_in_changes_between_members_as_percent_of_their_mean_size": null}, "ωB97M-V in C-PCM against ωB97M-V": {"on_each_member's_sign": {"agree": 4, "disagree": 0}, "on_each_pair's_order": {"agree": 0, "disagree": 0, "too_close_to_tell": 6}, "mean_difference": 17.7, "mean_absolute_difference_as_percent_of_the_mean_size": 9.2, "mean_absolute_difference_in_changes_between_members_as_percent_of_their_mean_size": null}}}]}